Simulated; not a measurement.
{"subject": "Segregation of O to the (10-11)[1-210] symmetric tilt boundary of Ru (hcp)", "series": ["Guests at the (10-11)[1-210] symmetric tilt boundary of Ru (hcp), in which the guest changes", "O at the grain boundaries of Ru (hcp), in which the boundary changes", "O at the (10-11)[1-210] symmetric tilt boundary of hcp metals, in which the host changes"], "method": "Plane-wave PAW r²SCAN, at a cutoff of 540 eV, with no spin–orbit coupling, zero-point energy or entropy. The periodic cell has 140 sites and one guest for every 0.66 nm² of the boundary, 8.3 Å from its images. Its size is fixed, and its second boundary, whose atoms are held, is 14.4 Å away. The learned potential PET-MAD proposed forms at the boundary from 102 starts. r²SCAN relaxed 15 of those forms, mostly the likeliest to be lowest. The perfect crystal, in a cell of 96 sites, was searched likewise. The starts had the guest both on sites and in holes, and an atom that it replaces goes to the perfect crystal. A guest beside a vacancy wasn't tried, and a large one may lie lower there. Relaxations ran to 0.015 eV/Å, looser than the program's default, on 6 k-points with a Gaussian smearing of 0.25 eV. Each energy is a single point on 29 k-points, at a smearing of 0.15 eV, with a search for lower electronic states, extrapolated to no smearing. In those the program solves a few k-points and interpolates to the rest, which isn't its default, and the search's trials take a coarser mesh. The other cells' meshes are about as dense. The other methods are such single points on r²SCAN's lowest structures, scaled to their own volume of Ru: PBEsol (510 eV, lengths × 0.9954) and RPBE (510 eV, lengths × 1.0116). Neighbours are an element's atoms up to 1.25 times as far as its nearest. A segregation energy is a form's energy less that of the guest's lowest form in the perfect crystal, so a negative one means that the boundary binds it. Whether the guest would dissolve or precipitate isn't tested.", "known_errors": "In our tests on 14 cases in metals, twice the area moved the lowest segregation energy by 0.04 eV on average (6% of the mean size, and at most 0.20 eV), and the change in the work of separation by 0.05 eV on average (5% of the mean size, and at most 0.39 eV). Harder searches on other potentials found a form over 0.05 eV lower, in the bulk or at the boundary, in none of 40 random cases, and on the faces in 1 of 40.", "lab_check": "This sort missed its lab check, of segregation energies in metals. Differences between guests' enthalpies in one metal were off by 0.43 eV, or 139% of their measured size. The median of three of our higher-energy boundaries stood for a polycrystal. Ours is the lowest site's energy at 0 K, while a measurement is made hot, and averages over many sites.", "clean_boundary": {"method": "r²SCAN", "crystal": "hcp", "disorientation_deg": 57.59, "energy_J_m2": 0.591, "excess_volume_A": 0.06, "work_of_separation_J_m2": 5.73, "roomiest_hole_radius_A": 1.89, "roomiest_hole_radius_in_the_bulk_A": 1.89, "repeat_in_coincidence_cells": 1, "found_by": "A search of 1,969 trials on interatomic potentials, ranked by the learned PET-MAD, varied the grains' slide, the boundary's number of atoms and its repeat, at the crystal's composition. r²SCAN relaxed the lowest candidates, and this is the lowest of those that ended soundly, or the simplest that ties with it."}, "in_the_perfect_crystal": [{"form": "interstitial", "r²SCAN": {"nearest_site_of_the_clean_cell_A": 1.49, "guest_to_neighbours_A": {"Ru": [1.87, 1.9, 1.91, 1.91]}, "guest_Voronoi_volume_A3": 9.8, "largest_move_of_the_host_A": 0.38, "guest_Bader_charge_e": -0.98}}, {"form": "in place of Ru", "r²SCAN": {"site_without_the_guest": {"neighbours": "12 Ru at a mean 2.67 Å", "Voronoi_volume_A3": 13.5}, "guest_off_that_site_A": 1.0, "guest_to_neighbours_A": {"Ru": [1.97, 1.97, 1.97]}, "guest_Voronoi_volume_A3": 13.0, "largest_move_of_the_host_A": 0.05, "guest_Bader_charge_e": -0.89, "above_the_lowest_eV": 0.29}}], "at_the_boundary": [{"form": "interstitial, 1.0 Å from the plane", "such_places_per_nm2": 15.21, "r²SCAN": {"nearest_site_of_the_clean_cell_A": 1.58, "guest_to_neighbours_A": {"Ru": [1.92, 1.95, 1.95, 1.96]}, "guest_Voronoi_volume_A3": 10.2, "largest_move_of_the_host_A": 0.34, "guest_Bader_charge_e": -0.99, "segregation_energy_eV": -0.85}}, {"form": "interstitial, 1.5 Å from the plane", "such_places_per_nm2": 15.21, "r²SCAN": {"nearest_site_of_the_clean_cell_A": 1.49, "guest_to_neighbours_A": {"Ru": [1.93, 2.05, 2.05, 2.09, 2.09]}, "guest_Voronoi_volume_A3": 9.6, "largest_move_of_the_host_A": 0.44, "guest_Bader_charge_e": -1.01, "segregation_energy_eV": -0.68}}, {"form": "interstitial, 2.6 Å from the plane", "such_places_per_nm2": 15.21, "r²SCAN": {"nearest_site_of_the_clean_cell_A": 1.48, "guest_to_neighbours_A": {"Ru": [1.91, 1.92, 1.92, 1.92]}, "guest_Voronoi_volume_A3": 10.0, "largest_move_of_the_host_A": 0.43, "guest_Bader_charge_e": -0.97, "segregation_energy_eV": -0.35}}, {"form": "interstitial, 0.9 Å from the plane", "such_places_per_nm2": 15.21, "r²SCAN": {"nearest_site_of_the_clean_cell_A": 1.46, "guest_to_neighbours_A": {"Ru": [1.88, 1.91, 1.91, 1.92]}, "guest_Voronoi_volume_A3": 10.0, "largest_move_of_the_host_A": 0.42, "guest_Bader_charge_e": -0.98, "segregation_energy_eV": -0.34}}, {"form": "interstitial, 1.1 Å from the plane", "such_places_per_nm2": 15.21, "r²SCAN": {"nearest_site_of_the_clean_cell_A": 1.56, "guest_to_neighbours_A": {"Ru": [1.92, 1.99, 1.99, 2.08, 2.09]}, "guest_Voronoi_volume_A3": 9.3, "largest_move_of_the_host_A": 0.36, "guest_Bader_charge_e": -1.02, "segregation_energy_eV": -0.33}}, {"form": "in place of Ru, 2.7 Å from the plane", "such_places_per_nm2": 15.21, "r²SCAN": {"site_without_the_guest": {"neighbours": "12 Ru at a mean 2.69 Å", "Voronoi_volume_A3": 13.7}, "guest_off_that_site_A": 0.94, "guest_to_neighbours_A": {"Ru": [1.97, 1.98, 1.98]}, "guest_Voronoi_volume_A3": 13.2, "largest_move_of_the_host_A": 0.12, "guest_Bader_charge_e": -0.9, "segregation_energy_eV": -0.23}}, {"form": "interstitial, 3.5 Å from the plane", "such_places_per_nm2": 15.21, "r²SCAN": {"nearest_site_of_the_clean_cell_A": 1.55, "guest_to_neighbours_A": {"Ru": [1.88, 1.91, 1.91, 1.91]}, "guest_Voronoi_volume_A3": 9.9, "largest_move_of_the_host_A": 0.34, "guest_Bader_charge_e": -0.98, "segregation_energy_eV": -0.14}}, {"form": "in place of Ru, 0.4 Å from the plane (the tightest site)", "such_places_per_nm2": 7.6, "r²SCAN": {"site_without_the_guest": {"neighbours": "11 Ru at a mean 2.61 Å", "Voronoi_volume_A3": 13.0}, "guest_off_that_site_A": 0.83, "guest_to_neighbours_A": {"Ru": [2.07, 2.08, 2.1, 2.2]}, "guest_Voronoi_volume_A3": 12.2, "largest_move_of_the_host_A": 0.11, "guest_Bader_charge_e": -0.94, "segregation_energy_eV": 0.0}}, {"form": "interstitial, 3.2 Å from the plane", "such_places_per_nm2": 15.21, "r²SCAN": {"nearest_site_of_the_clean_cell_A": 1.52, "guest_to_neighbours_A": {"Ru": [1.88, 1.91, 1.91, 1.91]}, "guest_Voronoi_volume_A3": 9.9, "largest_move_of_the_host_A": 0.36, "guest_Bader_charge_e": -0.98, "segregation_energy_eV": 0.02}}, {"form": "interstitial, 3.0 Å from the plane", "such_places_per_nm2": 15.21, "r²SCAN": {"nearest_site_of_the_clean_cell_A": 1.48, "guest_to_neighbours_A": {"Ru": [1.87, 1.9, 1.91, 1.91]}, "guest_Voronoi_volume_A3": 9.9, "largest_move_of_the_host_A": 0.39, "guest_Bader_charge_e": -0.99, "segregation_energy_eV": 0.04}}, {"form": "in place of Ru, 1.2 Å from the plane", "such_places_per_nm2": 15.21, "r²SCAN": {"site_without_the_guest": {"neighbours": "12 Ru at a mean 2.68 Å", "Voronoi_volume_A3": 13.6}, "guest_off_that_site_A": 1.14, "guest_to_neighbours_A": {"Ru": [1.99, 1.99, 2.0]}, "guest_Voronoi_volume_A3": 13.1, "largest_move_of_the_host_A": 0.09, "guest_Bader_charge_e": -0.91, "segregation_energy_eV": 0.09}}, {"form": "in place of Ru, 0.7 Å from the plane (the roomiest site)", "such_places_per_nm2": 7.6, "r²SCAN": {"site_without_the_guest": {"neighbours": "13 Ru at a mean 2.75 Å", "Voronoi_volume_A3": 14.1}, "guest_off_that_site_A": 1.03, "guest_to_neighbours_A": {"Ru": [1.97, 1.97, 1.98]}, "guest_Voronoi_volume_A3": 13.5, "largest_move_of_the_host_A": 0.09, "guest_Bader_charge_e": -0.88, "segregation_energy_eV": 0.24}}, {"form": "interstitial, 1.7 Å from the plane", "such_places_per_nm2": 15.21, "r²SCAN": {"nearest_site_of_the_clean_cell_A": 1.52, "guest_to_neighbours_A": {"Ru": [1.87, 1.89, 1.89, 1.9]}, "guest_Voronoi_volume_A3": 9.7, "largest_move_of_the_host_A": 0.35, "guest_Bader_charge_e": -0.98, "segregation_energy_eV": 0.28}}, {"form": "interstitial, 3.1 Å from the plane", "such_places_per_nm2": 15.21, "r²SCAN": {"nearest_site_of_the_clean_cell_A": 1.67, "guest_to_neighbours_A": {"Ru": [2.0, 2.02, 2.02, 2.11, 2.11, 2.22]}, "guest_Voronoi_volume_A3": 9.1, "largest_move_of_the_host_A": 0.35, "guest_Bader_charge_e": -1.06, "segregation_energy_eV": 0.29}}], "lowest_form": {"segregation_energy_eV": {"r²SCAN": -0.85, "PBEsol": -0.88, "RPBE": -0.77}, "agreement": "The methods agree on the sign. In r²SCAN, PBEsol and RPBE the boundary binds the guest. They span 0.11 eV, or 12% of the largest."}, "cohesion": {"method": "The cell is parted at the weakest cut that was found for the clean boundary (others may be as weak) by 13 Å of vacuum, with a dipole correction, and relaxed. The change in the work of separation is the guest's energy on the faces less that in its lowest form at the boundary (Rice and Wang's measure), so a positive one strengthens it and a negative one embrittles it. This is ideal brittle parting, with no plasticity, and it matters only as far as the guest gathers there. r²SCAN relaxed 5 of the potential's forms on the faces.", "lab_check": "This sort passed its lab check, of the sign of a guest's effect on cohesion in metals. Most of those measurements are loose, and the size of the change is unchecked.", "with_the_guest_in_its_lowest_form_on_or_just_under_either_face": {"form": "added, 1.3 Å beyond the outermost plane of a face", "r²SCAN": {"guest_to_neighbours_A": {"Ru": [2.0, 2.0, 2.02]}, "largest_move_of_the_host_A": 0.06, "guest_Bader_charge_e": -0.89, "change_in_work_function_eV": 0.23, "segregation_energy_eV": -4.24}, "change_in_work_of_separation_eV_per_guest": {"r²SCAN": -3.39, "PBEsol": -3.58, "RPBE": -3.47}, "at_this_coverage": {"r²SCAN": {"J_m2": -0.83, "percent_of_the_clean_work": -14.4}}, "agreement": "The methods agree on the sign. In r²SCAN, PBEsol and RPBE it lowers the work of separation of the boundary. They span 0.19 eV, or 5% of the largest."}, "with_the_guest_left_where_that_cut_finds_it": {"form": "added, 1.1 Å beyond the outermost plane of a face", "r²SCAN": {"guest_to_neighbours_A": {"Ru": [1.99, 2.02, 2.02]}, "largest_move_of_the_host_A": 0.07, "guest_Bader_charge_e": -0.89, "change_in_work_function_eV": 0.15, "segregation_energy_eV": -4.0}, "change_in_work_of_separation_eV_per_guest": {"r²SCAN": -3.15, "PBEsol": -3.33, "RPBE": -3.23}, "at_this_coverage": {"r²SCAN": {"J_m2": -0.77, "percent_of_the_clean_work": -13.4}}, "agreement": "The methods agree on the sign. In r²SCAN, PBEsol and RPBE it lowers the work of this parting, which isn't the easiest. They span 0.18 eV, or 5% of the largest."}}, "structure": {"about": "The lowest form at the boundary, relaxed in r²SCAN, in Å, from the guest outwards. The boundary is normal to z.", "cell": [[6.76, -4.863, 0.0], [6.76, 4.863, 0.0], [0.0, 0.0, 28.861]], "atoms": "O 0.00 0.00 0.00; Ru 0.00 1.61 -1.05; Ru -1.52 -0.17 1.22; Ru 1.51 -0.16 1.22; Ru 0.00 -1.43 -1.34; Ru 0.00 -2.40 1.06; Ru 1.35 2.49 1.03; Ru -1.35 2.49 1.03; Ru 2.70 1.34 -0.86; Ru -2.70 1.33 -0.86; Ru -2.69 -1.26 -1.24; Ru 2.69 -1.26 -1.24; Ru 0.00 1.32 2.96; Ru 1.36 0.25 -2.98; Ru -1.36 0.25 -2.98; Ru 0.00 -1.28 3.36; Ru 2.73 -2.41 1.05; Ru -2.73 -2.41 1.05; Ru -1.37 -3.55 -0.85; Ru 1.37 -3.55 -0.85; Ru 1.39 3.66 -1.24; Ru -1.39 3.66 -1.24; Ru 0.00 2.50 -3.36; Ru 4.07 -0.15 1.04; Ru -4.07 -0.15 1.04; Ru 2.71 1.31 2.97; Ru -2.71 1.31 2.97; Ru 1.37 -2.39 -3.29; Ru -1.37 -2.39 -3.29; Ru 2.71 -1.28 3.34; Ru -2.71 -1.28 3.34; Ru 1.35 -3.56 2.94; Ru -1.35 -3.56 2.94; Ru 0.00 4.73 1.06; Ru -2.71 2.49 -3.29; Ru 2.71 2.49 -3.29; Ru 4.04 0.23 -2.96; Ru -4.04 0.23 -2.96; Ru 0.00 -0.88 -5.00; Ru -1.35 3.59 3.33; Ru 1.35 3.59 3.33; Ru -1.35 0.21 5.04; Ru 1.35 0.21 5.04; Ru 0.00 -4.63 -2.96; Ru -1.36 1.36 -5.35; Ru 1.36 1.36 -5.35; Ru -2.70 -0.89 -5.01; Ru 2.70 -0.89 -5.01; Ru 0.00 2.46 5.35; Ru 1.36 -2.41 5.36; Ru -1.36 -2.41 5.36; Ru 0.00 -3.51 -5.35; Ru -4.05 0.21 5.04; Ru 4.05 0.21 5.04; Ru -2.70 2.46 5.37; Ru 2.70 2.46 5.37; Ru 0.00 -4.65 5.03; Ru -4.05 1.36 -5.36; Ru 4.05 1.36 -5.36; Ru 0.00 -0.91 7.07; Ru 0.00 0.22 -7.39; Ru -5.40 -0.88 -5.01; Ru 5.40 -0.88 -5.01; Ru 1.35 -2.02 -7.05; Ru -1.35 -2.02 -7.05; Ru 0.00 2.85 -7.05; Ru 2.70 -0.92 7.07; Ru -2.71 -0.92 7.07; Ru -1.35 1.33 7.42; Ru 1.35 1.33 7.42; Ru -2.70 0.22 -7.40; Ru 2.71 0.22 -7.40; Ru -2.70 2.85 -7.06; Ru 2.70 2.84 -7.05; Ru 0.00 -3.53 7.42; Ru -4.06 1.33 7.42; Ru 4.06 1.33 7.42; Ru -5.41 -0.91 7.07; Ru 5.41 -0.91 7.07; Ru -5.41 0.23 -7.40; Ru 5.41 0.23 -7.40; Ru -1.35 1.71 -9.11; Ru 1.35 1.71 -9.11; Ru -1.35 -2.04 9.12; Ru 1.35 -2.04 9.12; Ru 0.00 0.21 9.46; Ru 0.00 2.83 9.12; Ru -1.35 -0.91 -9.43; Ru 1.35 -0.91 -9.43; Ru 0.00 -3.15 -9.11; Ru -2.70 0.21 9.46; Ru 2.70 0.21 9.46; Ru -2.70 2.83 9.12; Ru 2.70 2.83 9.12; Ru -4.06 1.71 -9.11; Ru 4.06 1.71 -9.11; Ru 0.00 3.96 -9.43; Ru -4.05 -0.91 -9.43; Ru 4.06 -0.91 -9.43; Ru -5.41 0.21 9.46; Ru 5.41 0.21 9.46; Ru 0.00 0.58 -11.13; Ru -1.35 1.70 11.18; Ru 1.35 1.70 11.18; Ru -2.70 0.58 -11.13; Ru 2.70 0.58 -11.13; Ru -1.35 -0.92 11.50; Ru 1.35 -0.92 11.50; Ru 0.00 -3.16 11.18; Ru 0.00 -2.00 -11.51; Ru -1.35 2.86 -11.51; Ru 1.35 2.86 -11.51; Ru -2.70 -2.00 -11.51; Ru 2.71 -2.00 -11.51; Ru -4.05 1.70 11.18; Ru 4.06 1.70 11.18; Ru 0.00 3.94 11.50; Ru -4.05 -0.92 11.50; Ru 4.06 -0.92 11.50; Ru -5.41 0.58 -11.13; Ru 5.41 0.58 -11.13; Ru 0.00 0.57 13.19; Ru -1.35 -0.57 -13.40; Ru -2.70 0.57 13.19; Ru 1.35 -0.57 -13.40; Ru 2.71 0.57 13.19; Ru 0.00 1.67 -13.40; Ru 0.00 -2.00 13.58; Ru -2.70 1.67 -13.40; Ru 2.71 1.67 -13.40; Ru -1.35 -3.20 -13.40; Ru 1.35 -3.20 -13.40; Ru -1.35 2.86 13.58; Ru 1.35 2.86 13.58; Ru -2.70 -2.00 13.58; Ru 2.71 -2.00 13.58; Ru -4.05 -0.57 -13.40; Ru 4.06 -0.57 -13.40; Ru 0.00 4.29 -13.40; Ru -5.41 0.57 13.19; Ru 5.41 0.57 13.19"}, "run_times": ["relaxations with the learned potential PET-MAD, which propose the guest's sites, 3 runs (96 to 140 atoms): 138 to 338 s each on 16 vCPUs (AMD EPYC).", "r²SCAN relaxation, 4 runs (96 to 97 atoms): 108 to 309 s each on 8 vCPUs (AMD EPYC).", "r²SCAN single point, with a search for lower electronic states, in the DFT code (96 atoms): 428 s on 16 vCPUs (AMD EPYC).", "r²SCAN single point, with a search for lower electronic states, in the DFT code, 10 runs (96 to 141 atoms): 32 to 93 s each on one H200.", "PBEsol stresses of the perfect crystal, for its lattice, in the DFT code (2 atoms): 13 s on 16 vCPUs (AMD EPYC).", "PBEsol single point, with a search for lower electronic states, in the DFT code, 2 runs (96 to 97 atoms): 361 to 461 s each on 8 vCPUs (AMD EPYC).", "RPBE stresses of the perfect crystal, for its lattice, in the DFT code (2 atoms): 13 s on 16 vCPUs (AMD EPYC).", "RPBE single point, with a search for lower electronic states, in the DFT code, 2 runs (96 to 97 atoms): 391 to 618 s each on 8 vCPUs (AMD EPYC).", "r²SCAN relaxation, 5 runs (140 to 141 atoms): 16 to 30 s each on one H200.", "r²SCAN relaxation, 15 runs (140 to 141 atoms): 211 to 774 s each on 16 vCPUs (AMD EPYC).", "r²SCAN relaxation, 4 runs (140 to 141 atoms): 19 to 21 s each on one H100.", "r²SCAN single point, with a search for lower electronic states, in the DFT code, 10 runs (140 to 141 atoms): 52 to 108 s each on one H100.", "PBEsol single point, with a search for lower electronic states, in the DFT code, 2 runs (140 to 141 atoms): 26 to 28 s each on one H200.", "RPBE single point, with a search for lower electronic states, in the DFT code (141 atoms): 30 s on one H100.", "RPBE single point, with a search for lower electronic states, in the DFT code, 4 runs (140 to 141 atoms): 26 to 55 s each on one H200.", "PBEsol single point, with a search for lower electronic states, in the DFT code, 3 runs (140 to 141 atoms): 48 to 50 s each on one H100."]}